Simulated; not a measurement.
{"series": "Wet etching by water, helped by ethylenediamine, with 3 further water molecules: Si–SiH₃, with H or SiH₃ on the centre", "what_changes": "the number of SiH₃ groups on the centre", "about": "These values are gathered from the members' own records, and the series may have further members that aren't given here. A pair of members is compared in the methods that have both. The methods disagree on it if two put it in opposite orders, each by more than any stated margin, and it's otherwise too close to tell if one is within that margin. Signs are counted likewise. A percentage is null where the mean size is within the margin. Agreement between methods doesn't show that they're right.", "quantities": [{"quantity": "the free-energy barrier at 25 °C, in kJ/mol, as the largest rise from the separate reactants, their complex or an intermediate", "methods_and_checks": ["Each cluster is a free molecule, whose name gives the bond that breaks after a dash, or as atoms 1 and 2 of its SMILES, and one step's rate isn't a film's etch rate. The functionals' values are def2-TZVPD single points by PySCF 2.15.1, in SMD water unless another continuum is named, on B3LYP-D4's structures, which a learned potential proposed, and with B3LYP-D4's vibrations. Any CCSD(T) is Psi4 1.11's DLPNO, with MP2's correction to the basis limit and ωB97M-V's solvation. The separate reactants are the cluster alone, and the etchant with its waters, each at 1 mol/L but for water, which is pure. Every method's barrier is along the path whose top is the lowest found by ωB97M-V, though it may start from a minimum beside that path, and every method's highest free energy is on that same path, which needn't be the lowest by the other methods. These calculations missed their check against measurements. ωB97M-V's barriers are 13 kJ/mol (17%) off on average for molecules in water, and order 49 of 53 clearly different pairs rightly, but its differences are about as far off as the measured ones are large. Against films' etch rates it's 27 kJ/mol (30%) off for Si, Ge and their compounds, and 44 (54%) too low for metals' oxides. It orders only 24 of 35 clear pairs of films rightly, and wrongly makes nitride faster than silica in dilute HF, and Ge slower than Si in H₂O₂.", "Water's own path also runs in such a bath, so a barrier above water's doesn't mean that this etchant slows the step."], "members": [{"member": "SiH₃–SiH₃", "note": "Associative.", "ωB97M-V": 70.3, "PBE0-D3(BJ)": 66.5, "r²SCAN-D4": 68.9, "LC-ωPBE-D3(BJ)": 76.7, "ωB97M-V in C-PCM": 73.7}, {"member": "SiH₂(SiH₃)–SiH₃", "note": "Associative.", "ωB97M-V": 71.6, "PBE0-D3(BJ)": 72.7, "r²SCAN-D4": 75.4, "LC-ωPBE-D3(BJ)": 81.2, "ωB97M-V in C-PCM": 74.6}, {"member": "SiH(SiH₃)₂–SiH₃", "note": "Associative.", "ωB97M-V": 81.4, "PBE0-D3(BJ)": 72.6, "r²SCAN-D4": 70.8, "LC-ωPBE-D3(BJ)": 87.6, "ωB97M-V in C-PCM": 82.4}], "agreement": {"margin": 4.0, "all methods": {"on_each_member's_sign": {"agree": 3, "disagree": 0}, "on_each_pair's_order": {"agree": 0, "disagree": 1, "too_close_to_tell": 2}}, "PBE0-D3(BJ) against ωB97M-V": {"on_each_member's_sign": {"agree": 3, "disagree": 0}, "on_each_pair's_order": {"agree": 1, "disagree": 0, "too_close_to_tell": 2}, "mean_difference": -3.83, "mean_absolute_difference_as_percent_of_the_mean_size": 6.1, "mean_absolute_difference_in_changes_between_members_as_percent_of_their_mean_size": 89.2}, "r²SCAN-D4 against ωB97M-V": {"on_each_member's_sign": {"agree": 3, "disagree": 0}, "on_each_pair's_order": {"agree": 0, "disagree": 1, "too_close_to_tell": 2}, "mean_difference": -2.73, "mean_absolute_difference_as_percent_of_the_mean_size": 7.1, "mean_absolute_difference_in_changes_between_members_as_percent_of_their_mean_size": 129.7}, "LC-ωPBE-D3(BJ) against ωB97M-V": {"on_each_member's_sign": {"agree": 3, "disagree": 0}, "on_each_pair's_order": {"agree": 2, "disagree": 0, "too_close_to_tell": 1}, "mean_difference": 7.4, "mean_absolute_difference_as_percent_of_the_mean_size": 9.9, "mean_absolute_difference_in_changes_between_members_as_percent_of_their_mean_size": 30.6}, "ωB97M-V in C-PCM against ωB97M-V": {"on_each_member's_sign": {"agree": 3, "disagree": 0}, "on_each_pair's_order": {"agree": 2, "disagree": 0, "too_close_to_tell": 1}, "mean_difference": 2.47, "mean_absolute_difference_as_percent_of_the_mean_size": 3.3, "mean_absolute_difference_in_changes_between_members_as_percent_of_their_mean_size": 21.6}}}, {"quantity": "the path's highest free energy above the separate reactants at 25 °C, in kJ/mol", "methods_and_checks": ["Each cluster is a free molecule, whose name gives the bond that breaks after a dash, or as atoms 1 and 2 of its SMILES, and one step's rate isn't a film's etch rate. The functionals' values are def2-TZVPD single points by PySCF 2.15.1, in SMD water unless another continuum is named, on B3LYP-D4's structures, which a learned potential proposed, and with B3LYP-D4's vibrations. Any CCSD(T) is Psi4 1.11's DLPNO, with MP2's correction to the basis limit and ωB97M-V's solvation. The separate reactants are the cluster alone, and the etchant with its waters, each at 1 mol/L but for water, which is pure. Every method's barrier is along the path whose top is the lowest found by ωB97M-V, though it may start from a minimum beside that path, and every method's highest free energy is on that same path, which needn't be the lowest by the other methods. These calculations missed their check against measurements. ωB97M-V's barriers are 13 kJ/mol (17%) off on average for molecules in water, and order 49 of 53 clearly different pairs rightly, but its differences are about as far off as the measured ones are large. Against films' etch rates it's 27 kJ/mol (30%) off for Si, Ge and their compounds, and 44 (54%) too low for metals' oxides. It orders only 24 of 35 clear pairs of films rightly, and wrongly makes nitride faster than silica in dilute HF, and Ge slower than Si in H₂O₂.", "Water's own path also runs in such a bath, so a barrier above water's doesn't mean that this etchant slows the step."], "members": [{"member": "SiH₃–SiH₃", "ωB97M-V": 70.3, "PBE0-D3(BJ)": 66.5, "r²SCAN-D4": 68.9, "LC-ωPBE-D3(BJ)": 76.7, "ωB97M-V in C-PCM": 73.7}, {"member": "SiH₂(SiH₃)–SiH₃", "ωB97M-V": 71.6, "PBE0-D3(BJ)": 72.7, "r²SCAN-D4": 75.4, "LC-ωPBE-D3(BJ)": 81.2, "ωB97M-V in C-PCM": 74.6}, {"member": "SiH(SiH₃)₂–SiH₃", "ωB97M-V": 81.4, "PBE0-D3(BJ)": 72.6, "r²SCAN-D4": 70.8, "LC-ωPBE-D3(BJ)": 87.6, "ωB97M-V in C-PCM": 82.4}], "agreement": {"margin": 4.0, "all methods": {"on_each_member's_sign": {"agree": 3, "disagree": 0}, "on_each_pair's_order": {"agree": 0, "disagree": 1, "too_close_to_tell": 2}}, "PBE0-D3(BJ) against ωB97M-V": {"on_each_member's_sign": {"agree": 3, "disagree": 0}, "on_each_pair's_order": {"agree": 1, "disagree": 0, "too_close_to_tell": 2}, "mean_difference": -3.83, "mean_absolute_difference_as_percent_of_the_mean_size": 6.1, "mean_absolute_difference_in_changes_between_members_as_percent_of_their_mean_size": 89.2}, "r²SCAN-D4 against ωB97M-V": {"on_each_member's_sign": {"agree": 3, "disagree": 0}, "on_each_pair's_order": {"agree": 0, "disagree": 1, "too_close_to_tell": 2}, "mean_difference": -2.73, "mean_absolute_difference_as_percent_of_the_mean_size": 7.1, "mean_absolute_difference_in_changes_between_members_as_percent_of_their_mean_size": 129.7}, "LC-ωPBE-D3(BJ) against ωB97M-V": {"on_each_member's_sign": {"agree": 3, "disagree": 0}, "on_each_pair's_order": {"agree": 2, "disagree": 0, "too_close_to_tell": 1}, "mean_difference": 7.4, "mean_absolute_difference_as_percent_of_the_mean_size": 9.9, "mean_absolute_difference_in_changes_between_members_as_percent_of_their_mean_size": 30.6}, "ωB97M-V in C-PCM against ωB97M-V": {"on_each_member's_sign": {"agree": 3, "disagree": 0}, "on_each_pair's_order": {"agree": 2, "disagree": 0, "too_close_to_tell": 1}, "mean_difference": 2.47, "mean_absolute_difference_as_percent_of_the_mean_size": 3.3, "mean_absolute_difference_in_changes_between_members_as_percent_of_their_mean_size": 21.6}}}]}